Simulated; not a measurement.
{"formula": "V2SiTe4", "space_group": "P2_1/c", "property": "orbital make-up of the electronic states", "method": {"name": "r²SCAN+rVV10, with Löwdin's projections of the states", "program": "our DFT code", "known_error": "In our tests on 61 crystals, our DFT code and VASP agreed within 0.05 eV on a centre and 1 point on a share nine times in ten, but another choice of orbitals often changes a share by 10 to 60% of itself, and typically moves a centre by 0.1 eV, or by 0.3 for an early metal's d and 0.7 for a metal's p."}, "notes": ["Our DFT code projects the states on free atoms' orbitals, made orthogonal by Löwdin's method, and our own script averages over energy, so counts and shares are approximate.", "A shell's centre is the mean energy of the middle 80% of its filled states, over all its element's atoms, and its marks are the means around their 10% and 90% points. Its count includes its share of the bonds, so a formally empty shell has one too.", "Energies are from the valence-band top, and states are counted down to −17 eV. A shell may have gaps between its marks, so its centre is a mean and needn't be a level. Weight in a distant band can pull a mark far out, and the centre too.", "The shares of the highest filled and the lowest empty state are means over any states that are degenerate with them. Those within 0.3 eV can differ, since a flatter band nearby can outweigh that state.", "The rest of the states lies in shells that aren't named, such as most elements' outer s, or in no orbital, as between the atoms. Most metals' empty p shells aren't projected on, so their neighbours' counts and shares take in part of that weight.", "These states are calculated without spin–orbit coupling, which would split Te 5p.", "The remaining notes are on the crystal's structure and ground state.", "Without a U, the gap in r²SCAN+rVV10 of a compound with moments on an open d shell can be several times too narrow.", "r²SCAN+rVV10 can choose the wrong magnetic order, or give one to a crystal that really has none."], "values": {"filled_shells": {"V 3d": {"electrons_per_atom": 4.0, "centre_eV": -1.61, "lower_mark_eV": -4.6, "upper_mark_eV": -0.4}, "Si 3p": {"electrons_per_atom": 2.8, "centre_eV": null, "lower_mark_eV": null, "upper_mark_eV": -1.3}, "Te 5s": {"electrons_per_atom": 1.8, "centre_eV": -11.19, "lower_mark_eV": -12.8, "upper_mark_eV": -5.9}, "Te 5p": {"electrons_per_atom": 4.2, "centre_eV": -2.97, "lower_mark_eV": -5.8, "upper_mark_eV": -1.0}}, "shares_within_0.3_eV_of_the_valence_band_top_percent": {"V 3d": 56, "Te 5p": 32, "Si 3p": 3, "Te 5s": 1, "the rest": 7}, "shares_within_0.3_eV_of_the_conduction_band_bottom_percent": {"V 3d": 68, "Te 5p": 20, "Si 3p": 4, "Te 5s": 1, "the rest": 8}, "shares_of_the_highest_filled_state_percent": {"V 3d": 51, "Te 5p": 35, "Te 5s": 3, "Si 3p": 3, "the rest": 7}, "shares_of_the_lowest_empty_state_percent": {"V 3d": 79, "Te 5p": 14, "Si 3p": 3, "Te 5s": 1, "the rest": 4}}, "structure": {"cell": {"a": 6.24, "b": 7.646, "c": 14.898, "beta": 106.96}, "sites": [["V", "4e", 0.1486, 0.0343, 0.2498], ["V", "4e", 0.3517, 0.7156, 0.2501], ["Si", "4e", 0.2499, 0.1251, 0.7503], ["Te", "4e", 0.0614, 0.2394, 0.8774], ["Te", "4e", 0.1155, 0.7378, 0.8772], ["Te", "4e", 0.3846, 0.5118, 0.6226], ["Te", "4e", 0.4379, 0.0115, 0.6229]], "relaxed_in": "r²SCAN+rVV10", "starting_structure": "a guess, made by putting other elements into another crystal's structure, and relaxing or resizing it with learned potentials"}, "ground_state": {"method": "r²SCAN+rVV10", "program": "our DFT code", "energy_above_hull_meV_per_atom": 67, "magnetic_order": "ferrimagnetic"}, "notes_on_the_results": {"notes": ["Part of Si 3p lies far down, among the s bands, which pull its lower mark down to −11.7 eV, and can pull its centre too, which comes out at −4.56 eV, so neither is given as a value.", "The remaining notes are on the crystal's structure and ground state.", "Its opposed V moments are equal, as in an antiferromagnet, and it counts as ferrimagnetic only because no symmetry relates their sites."]}, "run_times": {"this_property": ["Our DFT code, r²SCAN+rVV10 single point with density of states (28 atoms, 60 k-points, 288-point k-mesh for the density of states, spin-polarised): 7.5 min on 16 vCPUs (AMD EPYC)."]}}